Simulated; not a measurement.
{"reaction": "CoH(PF3)4 + H → Co(PF3)4 + H2", "what": "Abstraction in the gas: H takes H from Co.", "about": "One reaction of two uncharged molecules in the gas. The first is a precursor for atomic layer or chemical vapour deposition, a fragment of one or the product of its earlier exchanges, and the other a co-reactant, etchant, by-product or radical that it may meet. Such reactions run where doses overlap, and are only analogues of those on a surface. The reaction was listed by rule, so the same pair may react faster in another way, and its molecules may never have been made. Each is taken as a monomer, though some, such as BH3 and many of Al's, dimerise. Formulas show which atoms are joined, and no multiple bonds.", "method": {"program": "PySCF 2.15.1, in Gaussian basis sets with density fitting. Elements beyond Kr have scalar-relativistic core potentials, and lighter ones no relativity.", "search": "The learned potential OrbMol-v2 searched each molecule's shapes, conformers and spins. It sought the path from random guesses with the bonds half made, and by drawing the free molecules together, and followed each saddle down on both sides. Isomers of one complex are taken to interconvert freely.", "structures": "The lowest few forms of each molecule and the lowest path's saddles were relaxed in ωB97X-D3(BJ), in def2-TZVP with def2-SVP on C and H. So were that path's intermediates, and the reactants' complex and the deepest one where the potential binds them by over 34 kJ/mol, in one whole spin. That functional also gave the harmonic vibrations (by finite differences), the dipoles, the Mayer bond orders and the Hirshfeld charges, whose free atoms are spherical, spin-restricted Hartree–Fock ones. A structure that is marked as repeated is ωB97X-V's instead, as are its vibrations.", "energies": "Single points on those structures in def2-TZVPD, with no counterpoise correction. ωB97M-V is the main method, and each molecule has the spin that is lowest in it. Open shells are unrestricted, and so is a singlet saddle, pair's complex or molecule with a partly filled d shell, where ωB97X-D3(BJ) finds that lower. Those states were tested for stability only in that functional, from which the others start. The d⁰ molecules of Cr, Ru and Os were tested too, unless a doubt says otherwise, but are taken as open shells only where all four functionals prefer that by 8 kJ/mol or more, since exact exchange favours it. Other singlet molecules are restricted and untested. r²SCAN has no exact exchange, and usually puts barriers too low. Spin–orbit coupling is left out, but for the levels of free O, OH and halogen atoms, which are from separate first-order PBE0 runs in our DFT code.", "thermal_terms": "Ideal gases at 1 bar, of rigid rotors with unscaled harmonic vibrations, each in one conformer. The entropy of modes under about 100 cm⁻¹ is damped by Grimme's formula. All the methods share these terms.", "rates": "Transition-state theory from the free reactants over each saddle, with Eckart's tunnelling. That is in series with their meeting, as hard spheres 5 Å across, and with the products' parting, by detailed balance with such a meeting (or for a single product, with its falling apart at kT/h). They're forward rates, in the limit of high pressure, with any complex in a steady state. An error of 10 kJ/mol changes one eightfold at 300 °C. The shared entropies' error can be tenfold too, and isn't in the spread."}, "known_errors": ["Against measurements on small molecules, ωB97M-V missed three of our five marks. Its reaction enthalpies are off by 7 kJ/mol on average (8%) in 27 cases with no transition metal, which passed, and by 20 (24%) in 14 with one, which missed. Its 16 rates of abstraction are off threefold on average, which passed. Its 12 other rates are off twentyfold, and their changes between like cases by 106%, which missed. The worst are its only two of transition metals: Ti(NMe2)4 with NH3 is ten million times too slow, for no known reason, and Fe(CO)4 with H2, which changes spin, 20,000 times too fast. Its 20 activation energies are off by 7 kJ/mol (42%), which missed. In that order CCSD(T), which lacks that Ti case, is off by 6%, 16%, elevenfold, eightfold and 21%. Four more cases have no calculated rate. Nearly all the rates are of silanes and germanes, and none is of Mo, W, Ru, Rh or Ir, nor of an exchange between centres, a silylation, an addition to an oxo or a transfer of O.", "In 47 random cases with a rate, most of them small, a separate search from other random starts gave one over ten times higher in 1 (2%), by 300,000 times, and over ten times lower in 2.", "DFT refines only the potential's lowest saddle for a stage, unless that fails. "], "molecules": {"CoH(PF3)4": {"spin": "singlet", "reacting_bonds": ["Co–H 1.48 Å, order 0.64"], "charges_e": ["Co -0.29"], "dipole_D": 0.28, "symmetry_number": 3}, "H": {"spin": "doublet", "dipole_D": 0.0, "symmetry_number": 1}, "Co(PF3)4": {"spin": "doublet", "charges_e": ["Co -0.24"], "dipole_D": 0.35, "symmetry_number": 3}, "H2": {"spin": "singlet", "reacting_bonds": ["H–H 0.76 Å, order 1.00"], "dipole_D": 0.0, "symmetry_number": 2}}, "reaction_enthalpy_at_298_K_kJ_mol": {"ωB97M-V": -150.4, "PW6B95-D3(BJ)": -159.3, "PBE0-D3(BJ)": -142.5, "r²SCAN-D4": -130.9, "range": "28.4 kJ/mol, 19% of their mean size", "signs": "agree"}, "of_which_zero_point_kJ_mol": 2.3, "reaction_entropy_at_298_K_J_mol_K": 38.4, "ωB97M-V_reaction_free_energy_at_1_bar_kJ_mol": {"100 °C": -164.5, "200 °C": -168.1, "300 °C": -171.5, "400 °C": -174.9}, "paths": [{"whole_spin": "doublet", "tries": 176, "path": "The lowest found. A lower one may exist.", "stages": [{"saddle_between": "the reactants' complex and the products' complex, by descents in DFT", "imaginary_mode_cm-1": "594i", "enthalpy_over_the_free_reactants_at_298_K_kJ_mol": {"ωB97M-V": -79.4, "PW6B95-D3(BJ)": -81.7, "PBE0-D3(BJ)": -70.1, "r²SCAN-D4": -61.8, "range": "19.9 kJ/mol, 27% of their mean size", "signs": "agree"}, "of_which_zero_point_kJ_mol": 8.4, "entropy_at_298_K_J_mol_K": -66.0, "parting": ["Co–H 1.49 Å, order 0.65"], "forming": ["H–H 1.45 Å, order 0.19"], "other_bonds_between_the_two": ["Co–H 1.50 Å, order 0.65"], "charge_on_the_first_reactants_atoms_e": 0.04, "spin_on_them": 1.01, "structure_Å": "Co 0.00 0.00 0.00; F 2.00 -2.05 -1.52; P 1.98 -0.56 -1.06; F 2.70 0.06 -2.32; F 3.21 -0.60 -0.10; F -2.40 -1.49 1.54; P -1.80 -0.06 1.38; F -3.15 0.74 1.24; F -1.52 0.24 2.89; F -2.52 0.33 -1.86; P -1.00 0.69 -1.70; F -0.50 0.21 -3.10; F -1.12 2.22 -2.04; F 0.01 2.86 1.38; P 0.89 1.61 1.04; F 1.51 1.40 2.46; F 2.10 2.36 0.38; H -0.37 -1.41 -0.33; H 0.43 -1.16 0.85"}]}], "rates": {"°C": [100, 200, 300, 400], "log10_rate_constant_cm3_per_molecule_and_s": {"ωB97M-V": [-8.7, -8.6, -8.6, -8.5], "PW6B95-D3(BJ)": [-8.7, -8.6, -8.6, -8.5], "PBE0-D3(BJ)": [-8.7, -8.6, -8.6, -8.5], "r²SCAN-D4": [-8.7, -8.6, -8.6, -8.5], "range": [0.0, 0.0, 0.0, 0.0]}, "ωB97M-V_log10_chance_per_collision": [0.0, 0.0, 0.0, 0.0], "ωB97M-V_limited_at_300_°C_by": "the reactants' meeting, so this is only a ceiling, and the need to line up can make the real rate far lower", "ωB97M-V_tunnelling_factor_at_the_highest_saddle": [1.0, 1.0, 1.0, 1.0]}, "doubts": ["Some of these results are doubtful; see the notes after them."], "notes_on_the_results": {"doubts": ["On the potential the doublet saddle's descent towards the products stops in a strained form, about 22 kJ/mol over them. The way between the two wasn't sought, so the barrier may be higher.", "Its highest saddle lies below the free reactants in electronic energy, where transition-state theory overstates the rate. No barrier was sought on the way into the complex before it."]}, "run_times": ["search over shapes, conformers and spins, with the learned potential OrbMol-v2, 3 runs (2 to 18 atoms): 12 to 55 s each on 4 vCPUs (AMD EPYC, Intel Xeon).", "ωB97X-D3(BJ) relaxations and vibrations, and single points in four functionals, in PySCF, 2 runs (17 to 18 atoms): 4,835 to 12,081 s each on 32 vCPUs (AMD EPYC).", "ωB97X-D3(BJ) relaxations and vibrations, and single points in four functionals, in PySCF, 2 runs (1 to 2 atoms): 3 to 8 s each on 4 vCPUs (AMD EPYC).", "search for a reaction's path, with the learned potential OrbMol-v2, 2 runs (19 atoms): 265 to 553 s each on 16 vCPUs (AMD EPYC, Intel Xeon).", "ωB97X-D3(BJ) saddle search and vibrations, and single points in four functionals, in PySCF (19 atoms): 48,585 s on 32 vCPUs (AMD EPYC).", "ωB97X-D3(BJ) relaxation of a complex, its vibrations, and single points in four functionals, in PySCF (19 atoms): 17,343 s on 32 vCPUs (AMD EPYC).", "ωB97X-V relaxation of a complex, its vibrations, and single points in four functionals, in PySCF (19 atoms): 27,800 s on 32 vCPUs (AMD EPYC)."]}